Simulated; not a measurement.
{"series": "Adsorption of light diatomic gases on chlorinated rutile TiO₂(110), with 2.6 terminal Cl and 2.6 bridging Cl per nm²", "what_changes": "the molecule", "about": "These values are gathered from the members' own records, and the series may have further members that aren't given here. A pair of members is compared in the methods that have both. The methods disagree on it if two put it in opposite orders, each by more than any stated margin, and it's otherwise too close to tell if one is within that margin. Signs are counted likewise. A percentage is null where the mean size is within the margin. Agreement between methods doesn't show that they're right.", "quantities": [{"quantity": "adsorption energy, in eV", "methods_and_checks": ["Plane-wave PAW DFT, with one adsorbate in a periodic slab's cell. A learned potential proposed the poses, r²SCAN+rVV10 relaxed the best, and the other functionals took its lowest structure, which they relaxed again on metals and left as it was elsewhere, so another form may be lower in them. Each value is for the lowest structure found in which the adsorbate stays whole, counted from the clean slab and the free adsorbate, and is negative for binding. A member that reacted in every start, or in effect in its lowest structure, is missing. Reactions weren't searched for and no barrier was calculated, so a member with no remark on a lower product may be only metastable too. Members can also differ in their cell, as each one's coverage shows, and unlike surfaces in their slab's thickness and in how fully they're ended."], "members": [{"member": "H2", "note": "0.9 per nm²; H partly bonded to the surface's Ti at 2.40 Å; its class is unchecked against measurements", "r²SCAN+rVV10": -0.21, "rev-vdW-DF2": -0.16, "RPBE-D3": -0.17, "HSE06-D3": -0.23, "ωB97M-V": -0.23}, {"member": "N2", "note": "0.9 per nm²; N bonded to the surface's Ti at 2.46 Å; its class is unchecked against measurements", "r²SCAN+rVV10": -0.43, "rev-vdW-DF2": -0.34, "RPBE-D3": -0.27, "HSE06-D3": -0.42, "ωB97M-V": -0.43}, {"member": "CO", "note": "0.9 per nm²; C bonded to the surface's Ti at 2.44 Å; its class is unchecked against measurements", "r²SCAN+rVV10": -0.62, "rev-vdW-DF2": -0.51, "RPBE-D3": -0.39, "HSE06-D3": -0.6, "ωB97M-V": -0.57}, {"member": "NO", "note": "0.9 per nm²; N bonded to the surface's Ti at 2.40 Å; its class is unchecked against measurements", "r²SCAN+rVV10": -0.56, "rev-vdW-DF2": -0.5, "RPBE-D3": -0.34, "HSE06-D3": -0.44, "ωB97M-V": -0.44}, {"member": "O2", "note": "0.9 per nm²; O partly bonded to the surface's Ti at 2.76 Å; its class is unchecked against measurements", "r²SCAN+rVV10": -0.24, "rev-vdW-DF2": -0.16, "RPBE-D3": -0.08, "HSE06-D3": -0.17, "ωB97M-V": -0.23}], "agreement": {"margin": 0.05, "all methods": {"on_each_member's_sign": {"agree": 5, "disagree": 0}, "on_each_pair's_order": {"agree": 7, "disagree": 0, "too_close_to_tell": 3}}, "rev-vdW-DF2 against r²SCAN+rVV10": {"on_each_member's_sign": {"agree": 5, "disagree": 0}, "on_each_pair's_order": {"agree": 8, "disagree": 0, "too_close_to_tell": 2}, "mean_difference": 0.078, "mean_absolute_difference_as_percent_of_the_mean_size": 18.9, "mean_absolute_difference_in_changes_between_members_as_percent_of_their_mean_size": 13.2}, "RPBE-D3 against r²SCAN+rVV10": {"on_each_member's_sign": {"agree": 5, "disagree": 0}, "on_each_pair's_order": {"agree": 8, "disagree": 0, "too_close_to_tell": 2}, "mean_difference": 0.162, "mean_absolute_difference_as_percent_of_the_mean_size": 39.3, "mean_absolute_difference_in_changes_between_members_as_percent_of_their_mean_size": 38.6}, "HSE06-D3 against r²SCAN+rVV10": {"on_each_member's_sign": {"agree": 5, "disagree": 0}, "on_each_pair's_order": {"agree": 8, "disagree": 0, "too_close_to_tell": 2}, "mean_difference": 0.04, "mean_absolute_difference_as_percent_of_the_mean_size": 11.7, "mean_absolute_difference_in_changes_between_members_as_percent_of_their_mean_size": 29.8}, "ωB97M-V against r²SCAN+rVV10": {"on_each_member's_sign": {"agree": 5, "disagree": 0}, "on_each_pair's_order": {"agree": 8, "disagree": 0, "too_close_to_tell": 2}, "mean_difference": 0.032, "mean_absolute_difference_as_percent_of_the_mean_size": 9.7, "mean_absolute_difference_in_changes_between_members_as_percent_of_their_mean_size": 28.9}}}]}